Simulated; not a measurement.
{"formula": "K2ZrAs2", "space_group": "Ibam", "property": "effective masses", "method": {"name": "r²SCAN+rVV10 without spin–orbit coupling or phonons, as the bare bands' conductivity masses, averaged over each edge's carriers at 300 K", "program": "The DFT code and BoltzTraP2 26.3.1", "known_error": "In our tests against HSE06 with spin–orbit coupling, r²SCAN's mean masses were 8% off for the electrons of 12 semiconductors and 13% off for the holes of nine, which were mostly too light."}, "notes": ["A carrier's mass is the harmonic mean over directions.", "The distance to the next band is the least at one k-point, among the states within 0.1 eV of the edge.", "Coordinates of k are in the reciprocal axes of the conventional cell."], "caution": "The crystal's structure or ground state is in some doubt; see the notes after the results.", "structure": {"cell": {"a": 7.387, "b": 13.291, "c": 6.859}, "sites": [["K", "8j", 0.1402, 0.3474, 0], ["Zr", "4a", 0, 0, 0.25], ["As", "8j", 0.1943, 0.1011, 0]], "relaxed_in": "r²SCAN+rVV10", "starting_structure": "a guess, made by putting other elements into another crystal's structure, and relaxing or resizing it with learned potentials"}, "values": {"electron_mass_mₑ": 1.9, "electron_masses_by_direction_mₑ": {"along c": 1.2, "along b": 2.1, "along a": 3.2}, "electron_density_of_states_mass_mₑ": 2.1, "effective_density_of_conduction_states_at_300_K_per_cm3": 7.5e+19, "conduction_bottom_at": "zone-boundary point k = (0, 1, 0)", "distance_to_the_next_conduction_band_eV": 0.0, "hole_mass_mₑ": 0.64, "hole_masses_by_direction_mₑ": {"along c": 0.25, "along b": 2.1, "along a": 4.7}, "hole_density_of_states_mass_mₑ": 1.9, "effective_density_of_valence_states_at_300_K_per_cm3": 6.6e+19, "valence_top_at": "near k = (0.32, 1, 0)", "distance_to_the_next_valence_band_eV": 0.52}, "ground_state": {"method": "r²SCAN+rVV10", "program": "dft", "energy_above_hull_meV_per_atom": 41, "magnetic_order": "none"}, "notes_on_the_results": {"notes": ["The remaining notes are on the crystal's structure and ground state.", "At its size, the gap in r²SCAN+rVV10 is typically 20 to 40% too narrow, by our tests, and can be under half the real one."]}, "run_times": {"this_property": ["r²SCAN+rVV10 single point with band energies, 6 runs (10 atoms, 72 k-points): from 10 s (bands at 33 k-points) to 31 s (bands at 320 k-points) on 16 vCPUs (Intel Xeon), summing to 1.9 min.", "r²SCAN+rVV10 single point with band energies (10 atoms, 72 k-points, bands at 1 k-point): 16 s on 4 vCPUs (Intel Xeon).", "BoltzTraP2, band interpolation and Boltzmann transport (10 atoms, 4 bands, 653 irreducible k-points): 19 s on 4 vCPUs (AMD EPYC).", "Together these used 33 vCPU-minutes."]}}